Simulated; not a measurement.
{"formula": "Ti2Ni3Si4", "space_group": "Cmce", "property": "orbital make-up of the electronic states", "method": {"name": "r²SCAN, with Löwdin's projections of the states", "program": "our DFT code", "known_error": "In our tests on 61 crystals, our DFT code and VASP agreed within 0.05 eV on a centre and 1 point on a share nine times in ten, but another choice of orbitals often changes a share by 10 to 60% of itself, and typically moves a centre by 0.1 eV, or by 0.3 for an early metal's d and 0.7 for a metal's p."}, "notes": ["Our DFT code projects the states on free atoms' orbitals, made orthogonal by Löwdin's method, and our own script averages over energy, so counts and shares are approximate.", "A shell's centre is the mean energy of the middle 80% of its filled states, over all its element's atoms, and its marks are the means around their 10% and 90% points. Its count includes its share of the bonds, so a formally empty shell has one too.", "Energies are from the Fermi level, and states are counted down to −12 eV, or −17 for Ti 3d and Si 3p. A shell may have gaps between its marks, so its centre is a mean and needn't be a level. Weight in a distant band can pull a mark far out, and the centre too.", "Densities of states are of both spins, and are converged to about 5%, except beside narrow peaks and in dips. Those at the Fermi level are averaged over about 0.1 eV, so beside a steep edge they take in its tail.", "The rest of the states lies in shells that aren't named, such as most elements' outer s, or in no orbital, as between the atoms. Most metals' empty p shells aren't projected on, so their neighbours' counts and shares take in part of that weight."], "structure": {"cell": {"a": 5.032, "b": 13.348, "c": 6.654}, "sites": [["Ti", "8f", 0, 0.0987, 0.4009], ["Ni", "4a", 0, 0, 0], ["Ni", "8e", 0.25, 0.2673, 0.25], ["Si", "8e", 0.25, 0.4369, 0.25], ["Si", "8f", 0, 0.178, 0.0243]], "relaxed_in": "r²SCAN", "starting_structure": "a guess, made by putting other elements into another crystal's structure, and relaxing or resizing it with learned potentials"}, "values": {"filled_shells": {"Ti 3d": {"electrons_per_atom": 3.1, "centre_eV": -2.16, "lower_mark_eV": -6.0, "upper_mark_eV": -0.3}, "Ni 3d": {"electrons_per_atom": 8.9, "centre_eV": -2.99, "lower_mark_eV": -4.8, "upper_mark_eV": -1.4}, "Si 3p": {"electrons_per_atom": 3.0, "centre_eV": -4.7, "lower_mark_eV": -9.0, "upper_mark_eV": -1.4}}, "states_at_the_fermi_level_per_eV_per_atom": 0.42, "mean_states_per_eV_per_atom_in_ranges_from_the_fermi_level": {"−1.5 to 0 eV": 0.54, "−0.3 to 0 eV": 0.44, "0 to 0.3 eV": 0.46, "0 to 1.5 eV": 0.47}, "shares_at_the_fermi_level_percent": {"Ti 3d": 49, "Ni 3d": 30, "Si 3p": 15, "the rest": 7}, "states_at_the_fermi_level_per_eV_per_atom_of_its_element": {"Ti 3d": 0.91, "Ni 3d": 0.37, "Si 3p": 0.14}}, "ground_state": {"method": "r²SCAN", "program": "our DFT code", "energy_above_hull_meV_per_atom": 0, "magnetic_order": "none"}, "notes_on_the_results": {"notes": ["Within 1.5 eV of the Fermi level the density of states, per eV and atom and averaged over about 0.1 eV, is highest (0.80) at −1.40 eV. Within 1.5 eV of the Fermi level it is lowest (0.27) at +0.55 eV."]}, "run_times": {"this_property": ["Our DFT code, r²SCAN single point with density of states (18 atoms, 384 k-points, 1,960-point k-mesh for the density of states): 55 s on 16 vCPUs (AMD EPYC)."]}}